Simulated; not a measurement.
{"series": "Ordered monolayers: R = dodecyl; Ge(111), with one H on each top Ge atom; 4.81 molecules per nm²", "what_changes": "the head", "about": "These values are gathered from the members' own records, and the series may have further members that aren't given here. A pair of members is compared in the methods that have both. The methods disagree on it if two put it in opposite orders, each by more than any stated margin, and it's otherwise too close to tell if one is within that margin. Signs are counted likewise. A percentage is null where the mean size is within the margin. Agreement between methods doesn't show that they're right.", "quantities": [{"quantity": "the energy of the equation, per molecule, in eV", "methods_and_checks": ["Plane-wave PAW DFT in VASP 6.6.1, at 0 K with no vibrations. rev-vdW-DF2 relaxed the structures, and r²SCAN+rVV10, optB88-vdW and BEEF-vdW are single points on those. These calculations missed our marks against measured monolayers, as their changes of work function are off by 69 to 87%, mostly too negative, and their energies are unchecked. A second, harder search of 55 random layers found a packing over 0.1 eV lower for 3 of them, by up to 0.3 eV (16%). It moved their changes of work function, which depend strongly on the packing, by about 0.14 eV (12%) on average, and by up to 1.6 eV."], "members": [{"member": "Ge–H* + R–CH=CH₂ → Ge–CH₂CH₂R*", "rev-vdW-DF2": -2.31, "r²SCAN+rVV10": -2.44, "optB88-vdW": -2.76, "BEEF-vdW": -1.83}, {"member": "Ge–H* + R–C≡CH → Ge–CH=CHR*", "rev-vdW-DF2": -2.92, "r²SCAN+rVV10": -3.06, "optB88-vdW": -3.35, "BEEF-vdW": -2.49}], "agreement": {"margin": 0.1, "all methods": {"on_each_member's_sign": {"agree": 2, "disagree": 0}, "on_each_pair's_order": {"agree": 1, "disagree": 0}}, "r²SCAN+rVV10 against rev-vdW-DF2": {"on_each_member's_sign": {"agree": 2, "disagree": 0}, "on_each_pair's_order": {"agree": 1, "disagree": 0}, "mean_difference": -0.135, "mean_absolute_difference_as_percent_of_the_mean_size": 5.2, "mean_absolute_difference_in_changes_between_members_as_percent_of_their_mean_size": 1.6}, "optB88-vdW against rev-vdW-DF2": {"on_each_member's_sign": {"agree": 2, "disagree": 0}, "on_each_pair's_order": {"agree": 1, "disagree": 0}, "mean_difference": -0.44, "mean_absolute_difference_as_percent_of_the_mean_size": 16.8, "mean_absolute_difference_in_changes_between_members_as_percent_of_their_mean_size": 3.3}, "BEEF-vdW against rev-vdW-DF2": {"on_each_member's_sign": {"agree": 2, "disagree": 0}, "on_each_pair's_order": {"agree": 1, "disagree": 0}, "mean_difference": 0.455, "mean_absolute_difference_as_percent_of_the_mean_size": 17.4, "mean_absolute_difference_in_changes_between_members_as_percent_of_their_mean_size": 8.2}}}, {"quantity": "the change of work function, in eV", "methods_and_checks": ["Plane-wave PAW DFT in VASP 6.6.1, at 0 K with no vibrations. rev-vdW-DF2 relaxed the structures, and r²SCAN+rVV10, optB88-vdW and BEEF-vdW are single points on those. These calculations missed our marks against measured monolayers, as their changes of work function are off by 69 to 87%, mostly too negative, and their energies are unchecked. A second, harder search of 55 random layers found a packing over 0.1 eV lower for 3 of them, by up to 0.3 eV (16%). It moved their changes of work function, which depend strongly on the packing, by about 0.14 eV (12%) on average, and by up to 1.6 eV."], "members": [{"member": "Ge–H* + R–CH=CH₂ → Ge–CH₂CH₂R*", "rev-vdW-DF2": -0.88, "r²SCAN+rVV10": -0.88, "optB88-vdW": -0.9, "BEEF-vdW": -0.9}, {"member": "Ge–H* + R–C≡CH → Ge–CH=CHR*", "rev-vdW-DF2": -1.09, "r²SCAN+rVV10": -1.1, "optB88-vdW": -1.1, "BEEF-vdW": -1.1}], "agreement": {"margin": 0.3, "all methods": {"on_each_member's_sign": {"agree": 2, "disagree": 0}, "on_each_pair's_order": {"agree": 0, "disagree": 0, "too_close_to_tell": 1}}, "r²SCAN+rVV10 against rev-vdW-DF2": {"on_each_member's_sign": {"agree": 2, "disagree": 0}, "on_each_pair's_order": {"agree": 0, "disagree": 0, "too_close_to_tell": 1}, "mean_difference": -0.005, "mean_absolute_difference_as_percent_of_the_mean_size": 0.5, "mean_absolute_difference_in_changes_between_members_as_percent_of_their_mean_size": null}, "optB88-vdW against rev-vdW-DF2": {"on_each_member's_sign": {"agree": 2, "disagree": 0}, "on_each_pair's_order": {"agree": 0, "disagree": 0, "too_close_to_tell": 1}, "mean_difference": -0.015, "mean_absolute_difference_as_percent_of_the_mean_size": 1.5, "mean_absolute_difference_in_changes_between_members_as_percent_of_their_mean_size": null}, "BEEF-vdW against rev-vdW-DF2": {"on_each_member's_sign": {"agree": 2, "disagree": 0}, "on_each_pair's_order": {"agree": 0, "disagree": 0, "too_close_to_tell": 1}, "mean_difference": -0.015, "mean_absolute_difference_as_percent_of_the_mean_size": 1.5, "mean_absolute_difference_in_changes_between_members_as_percent_of_their_mean_size": null}}}]}